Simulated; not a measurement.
{"formula": "Sr2Al2GeO7", "space_group": "P2_1", "property": "infrared spectrum", "method": {"name": "r²SCAN, from the harmonic vibrations at Γ and the Born charges", "program": "dft", "known_error": "In our tests of r²SCAN on 200 measured infrared and Raman lines of 41 crystals, half of the frequencies were within 1.6% and nine in ten within 7%, soft ones worst, but no intensity was compared with a measurement."}, "notes": ["By symmetry, the optical modes are 35A + 34B, seen in both Raman and infrared spectra.", "Only a few kinds of bond are examined in naming a mode's motion, so it may also stretch others.", "The lines are at their harmonic, transverse frequencies. Stability away from Γ wasn't calculated. Intensities are areas, averaged over directions and for a mole of the formula as it's written. A relative one has the largest as 100. Brackets give the direction of the field that is absorbed. Only the main shares of the kinetic energy are given.", "The remaining notes are on the crystal's structure and ground state.", "The gap in r²SCAN is typically 20 to 30% too narrow, by our tests."], "caution": "Some of these results are doubtful; see the notes after them.", "values": {"infrared_active_lines": 69, "strongest_line_cm-1": 801, "its_intensity_km_per_mol": 919, "total_intensity_km_per_mol": 6688, "highest_polar_longitudinal_frequency_cm-1": 903, "lines": [{"frequency_cm-1": 73, "symmetry": "A (∥ b)", "relative_intensity": 0, "raman_active": true, "kinetic_energy": "Sr 95%"}, {"frequency_cm-1": 89, "symmetry": "B (⊥ b)", "relative_intensity": 0, "raman_active": true, "kinetic_energy": "Sr 51%, O 37%"}, {"frequency_cm-1": 90, "symmetry": "A (∥ b)", "relative_intensity": 0, "raman_active": true, "kinetic_energy": "Sr 51%, O 35%"}, {"frequency_cm-1": 100, "symmetry": "B (⊥ b)", "relative_intensity": 2, "raman_active": true, "kinetic_energy": "Sr 75%, O 19%"}, {"frequency_cm-1": 117, "symmetry": "A (∥ b)", "relative_intensity": 7, "raman_active": true, "kinetic_energy": "Sr 62%, O 16%, Ge 16%"}, {"frequency_cm-1": 119, "symmetry": "B (⊥ b)", "relative_intensity": 4, "raman_active": true, "kinetic_energy": "Sr 70%"}, {"frequency_cm-1": 129, "symmetry": "A (∥ b)", "relative_intensity": 0, "raman_active": true, "kinetic_energy": "Sr 94%"}, {"frequency_cm-1": 137, "symmetry": "A (∥ b)", "relative_intensity": 1, "raman_active": true, "kinetic_energy": "Sr 44%, Ge 32%, O 20%"}, {"frequency_cm-1": 143, "symmetry": "B (⊥ b)", "relative_intensity": 5, "raman_active": true, "kinetic_energy": "Sr 50%, O 25%, Ge 16%"}, {"frequency_cm-1": 147, "symmetry": "A (∥ b)", "relative_intensity": 0, "raman_active": true, "kinetic_energy": "Sr 48%, Ge 27%, O 20%"}, {"frequency_cm-1": 148, "symmetry": "B (⊥ b)", "relative_intensity": 2, "raman_active": true, "kinetic_energy": "Sr 37%, Ge 36%, O 20%"}, {"frequency_cm-1": 148, "symmetry": "A (∥ b)", "relative_intensity": 3, "raman_active": true, "kinetic_energy": "Sr 62%, O 24%"}, {"frequency_cm-1": 171, "symmetry": "A (∥ b)", "relative_intensity": 0, "raman_active": true, "kinetic_energy": "Ge 42%, O 39%"}, {"frequency_cm-1": 179, "symmetry": "B (⊥ b)", "relative_intensity": 17, "raman_active": true, "kinetic_energy": "Sr 63%, O 21%"}, {"frequency_cm-1": 181, "symmetry": "A (∥ b)", "relative_intensity": 0, "raman_active": true, "kinetic_energy": "O 52%, Al 25%, Sr 15%"}, {"frequency_cm-1": 188, "symmetry": "B (⊥ b)", "relative_intensity": 3, "raman_active": true, "kinetic_energy": "O 52%, Sr 35%"}, {"frequency_cm-1": 194, "symmetry": "A (∥ b)", "relative_intensity": 2, "raman_active": true, "kinetic_energy": "O 46%, Sr 39%"}, {"frequency_cm-1": 195, "symmetry": "B (⊥ b)", "relative_intensity": 0, "raman_active": true, "kinetic_energy": "O 44%, Sr 42%"}, {"frequency_cm-1": 201, "symmetry": "B (⊥ b)", "relative_intensity": 8, "raman_active": true, "kinetic_energy": "Sr 59%, O 30%"}, {"frequency_cm-1": 206, "symmetry": "B (⊥ b)", "relative_intensity": 7, "raman_active": true, "kinetic_energy": "O 54%, Ge 19%, Al 16%"}, {"frequency_cm-1": 217, "symmetry": "A (∥ b)", "relative_intensity": 1, "raman_active": true, "kinetic_energy": "O 51%, Al 38%"}, {"frequency_cm-1": 224, "symmetry": "A (∥ b)", "relative_intensity": 0, "raman_active": true, "kinetic_energy": "O 72%"}, {"frequency_cm-1": 242, "symmetry": "B (⊥ b)", "relative_intensity": 0, "raman_active": true, "kinetic_energy": "O 69%, Ge 17%"}, {"frequency_cm-1": 246, "symmetry": "A (∥ b)", "relative_intensity": 15, "raman_active": true, "kinetic_energy": "O 81%"}, {"frequency_cm-1": 249, "symmetry": "B (⊥ b)", "relative_intensity": 3, "raman_active": true, "kinetic_energy": "O 76%"}, {"frequency_cm-1": 256, "symmetry": "B (⊥ b)", "relative_intensity": 17, "raman_active": true, "kinetic_energy": "O 91%"}, {"frequency_cm-1": 259, "symmetry": "A (∥ b)", "relative_intensity": 6, "raman_active": true, "kinetic_energy": "O 93%"}, {"frequency_cm-1": 270, "symmetry": "A (∥ b)", "relative_intensity": 0, "raman_active": true, "kinetic_energy": "O 68%, Al 20%"}, {"frequency_cm-1": 282, "symmetry": "A (∥ b)", "relative_intensity": 0, "raman_active": true, "kinetic_energy": "O 78%"}, {"frequency_cm-1": 284, "symmetry": "B (⊥ b)", "relative_intensity": 6, "raman_active": true, "kinetic_energy": "O 53%, Al 36%"}, {"frequency_cm-1": 291, "symmetry": "B (⊥ b)", "relative_intensity": 11, "raman_active": true, "kinetic_energy": "O 69%, Al 17%"}, {"frequency_cm-1": 291, "symmetry": "A (∥ b)", "relative_intensity": 2, "raman_active": true, "kinetic_energy": "O 86%"}, {"frequency_cm-1": 318, "symmetry": "B (⊥ b)", "relative_intensity": 12, "raman_active": true, "kinetic_energy": "O 74%, Al 21%"}, {"frequency_cm-1": 320, "symmetry": "A (∥ b)", "relative_intensity": 22, "raman_active": true, "kinetic_energy": "O 73%, Al 19%"}, {"frequency_cm-1": 340, "symmetry": "B (⊥ b)", "relative_intensity": 12, "raman_active": true, "kinetic_energy": "O 75%"}, {"frequency_cm-1": 342, "symmetry": "A (∥ b)", "relative_intensity": 33, "raman_active": true, "kinetic_energy": "O 78%"}, {"frequency_cm-1": 343, "symmetry": "B (⊥ b)", "relative_intensity": 4, "raman_active": true, "kinetic_energy": "O 74%, Al 19%"}, {"frequency_cm-1": 360, "symmetry": "B (⊥ b)", "relative_intensity": 32, "raman_active": true, "kinetic_energy": "O 68%, Al 25%"}, {"frequency_cm-1": 361, "symmetry": "A (∥ b)", "relative_intensity": 7, "raman_active": true, "kinetic_energy": "O 68%, Al 21%"}, {"frequency_cm-1": 400, "symmetry": "A (∥ b)", "relative_intensity": 10, "raman_active": true, "kinetic_energy": "O 71%, Al 23%"}, {"frequency_cm-1": 412, "symmetry": "B (⊥ b)", "relative_intensity": 4, "raman_active": true, "kinetic_energy": "O 65%, Al 34%"}, {"frequency_cm-1": 415, "symmetry": "A (∥ b)", "relative_intensity": 1, "raman_active": true, "kinetic_energy": "O 71%, Al 27%"}, {"frequency_cm-1": 457, "symmetry": "B (⊥ b)", "relative_intensity": 3, "raman_active": true, "kinetic_energy": "O 87%"}, {"frequency_cm-1": 468, "symmetry": "B (⊥ b)", "relative_intensity": 1, "raman_active": true, "kinetic_energy": "O 88%"}, {"frequency_cm-1": 472, "symmetry": "A (∥ b)", "relative_intensity": 1, "raman_active": true, "kinetic_energy": "O 88%"}, {"frequency_cm-1": 532, "symmetry": "B (⊥ b)", "relative_intensity": 2, "raman_active": true, "kinetic_energy": "O 87%"}, {"frequency_cm-1": 545, "symmetry": "A (∥ b)", "relative_intensity": 0, "raman_active": true, "kinetic_energy": "O 60%, Al 28%"}, {"frequency_cm-1": 562, "symmetry": "B (⊥ b)", "relative_intensity": 8, "raman_active": true, "kinetic_energy": "O 67%, Al 23%"}, {"frequency_cm-1": 570, "symmetry": "A (∥ b)", "relative_intensity": 0, "raman_active": true, "kinetic_energy": "O 83%"}, {"frequency_cm-1": 591, "symmetry": "B (⊥ b)", "relative_intensity": 25, "raman_active": true, "kinetic_energy": "O 58%, Al 35%"}, {"frequency_cm-1": 591, "symmetry": "A (∥ b)", "relative_intensity": 5, "raman_active": true, "kinetic_energy": "O 58%, Al 37%"}, {"frequency_cm-1": 599, "symmetry": "A (∥ b)", "relative_intensity": 4, "raman_active": true, "kinetic_energy": "O 51%, Al 40%"}, {"frequency_cm-1": 633, "symmetry": "B (⊥ b)", "relative_intensity": 0, "raman_active": true, "kinetic_energy": "Al 56%, O 37%", "motion": "stretches Al–O"}, {"frequency_cm-1": 644, "symmetry": "B (⊥ b)", "relative_intensity": 31, "raman_active": true, "kinetic_energy": "O 57%, Al 39%", "motion": "stretches Al–O"}, {"frequency_cm-1": 655, "symmetry": "A (∥ b)", "relative_intensity": 1, "raman_active": true, "kinetic_energy": "Al 63%, O 36%", "motion": "stretches Al–O"}, {"frequency_cm-1": 738, "symmetry": "A (∥ b)", "relative_intensity": 31, "raman_active": true, "kinetic_energy": "O 83%", "motion": "stretches Ge–O and Al–O"}, {"frequency_cm-1": 760, "symmetry": "B (⊥ b)", "relative_intensity": 94, "raman_active": true, "kinetic_energy": "O 74%, Al 22%", "motion": "stretches Al–O"}, {"frequency_cm-1": 776, "symmetry": "B (⊥ b)", "relative_intensity": 24, "raman_active": true, "kinetic_energy": "O 81%", "motion": "stretches Ge–O"}, {"frequency_cm-1": 777, "symmetry": "A (∥ b)", "relative_intensity": 27, "raman_active": true, "kinetic_energy": "O 77%", "motion": "stretches Ge–O and Al–O"}, {"frequency_cm-1": 778, "symmetry": "B (⊥ b)", "relative_intensity": 14, "raman_active": true, "kinetic_energy": "O 82%", "motion": "stretches Ge–O"}, {"frequency_cm-1": 781, "symmetry": "A (∥ b)", "relative_intensity": 42, "raman_active": true, "kinetic_energy": "O 81%", "motion": "stretches Ge–O and Al–O"}, {"frequency_cm-1": 790, "symmetry": "A (∥ b)", "relative_intensity": 0, "raman_active": true, "kinetic_energy": "O 77%, Al 20%", "motion": "stretches Al–O"}, {"frequency_cm-1": 794, "symmetry": "A (∥ b)", "relative_intensity": 26, "raman_active": true, "kinetic_energy": "O 69%, Al 30%", "motion": "stretches Al–O"}, {"frequency_cm-1": 801, "symmetry": "B (⊥ b)", "relative_intensity": 100, "raman_active": true, "kinetic_energy": "O 57%, Al 42%", "motion": "stretches Al–O"}, {"frequency_cm-1": 830, "symmetry": "B (⊥ b)", "relative_intensity": 1, "raman_active": true, "kinetic_energy": "O 81%, Al 15%", "motion": "stretches Al–O"}, {"frequency_cm-1": 832, "symmetry": "A (∥ b)", "relative_intensity": 0, "raman_active": true, "kinetic_energy": "O 80%, Al 18%", "motion": "stretches Al–O"}, {"frequency_cm-1": 837, "symmetry": "B (⊥ b)", "relative_intensity": 19, "raman_active": true, "kinetic_energy": "O 79%, Al 19%", "motion": "stretches Al–O"}, {"frequency_cm-1": 896, "symmetry": "A (∥ b)", "relative_intensity": 4, "raman_active": true, "kinetic_energy": "O 83%", "motion": "stretches Al–O and Ge–O"}, {"frequency_cm-1": 896, "symmetry": "B (⊥ b)", "relative_intensity": 2, "raman_active": true, "kinetic_energy": "O 82%, Al 15%", "motion": "stretches Al–O and Ge–O"}]}, "structure": {"cell": {"a": 5.337, "b": 7.921, "c": 7.93, "beta": 90.72}, "sites": [["Sr", "2a", 0.0058, 0, 0.3988], ["Sr", "2a", 0.0176, 0.3219, 0.0749], ["Al", "2a", 0.4681, 0.5225, 0.8949], ["Al", "2a", 0.4991, 0.6673, 0.25], ["Ge", "2a", 0.4644, 0.8097, 0.6082], ["O", "2a", 0.2101, 0.0236, 0.111], ["O", "2a", 0.2135, 0.3069, 0.3924], ["O", "2a", 0.3114, 0.7452, 0.4184], ["O", "2a", 0.3182, 0.335, 0.8236], ["O", "2a", 0.3187, 0.0051, 0.6519], ["O", "2a", 0.3237, 0.5744, 0.0874], ["O", "2a", 0.3295, 0.6747, 0.7572]], "relaxed_in": "r²SCAN", "starting_structure": "a guess, made by putting other elements into another crystal's structure, and relaxing or resizing it with learned potentials"}, "ground_state": {"method": "r²SCAN", "program": "dft", "energy_above_hull_meV_per_atom": 0, "magnetic_order": "none"}, "notes_on_the_results": {"notes": ["The second strongest line, at 760 cm⁻¹, is 94% as strong as the strongest, so a small error could make them change places.", "The Born charges, as means over directions and each element's atoms, are 2.44 for Sr, 2.53 for Al, 2.98 for Ge and −1.85 for O. A line's dipole needn't follow from the mean Born charges, since their principal values run from 1.99 to 2.95 for Al and from −2.52 to −1.36 for O."]}, "run_times": {"this_property": ["r²SCAN DFPT Γ-point phonons, permittivity and Born charges with their ground state (24 atoms, 24 k-points, further k-points of its own for the field's response): 58 s on 16 vCPUs (AMD EPYC)."]}}